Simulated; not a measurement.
{"formula": "Zr5Mn4In", "space_group": "P4/mmm", "property": "orbital make-up of the electronic states", "method": {"name": "r²SCAN, with Löwdin's projections of the states", "program": "our DFT code", "known_error": "In our tests on 61 crystals, our DFT code and VASP agreed within 0.05 eV on a centre and 1 point on a share nine times in ten, but another choice of orbitals often changes a share by 10 to 60% of itself, and typically moves a centre by 0.1 eV, or by 0.3 for an early metal's d and 0.7 for a metal's p."}, "notes": ["Our DFT code projects the states on free atoms' orbitals, made orthogonal by Löwdin's method, and our own script averages over energy, so counts and shares are approximate.", "A shell's centre is the mean energy of the middle 80% of its filled states, over all its element's atoms, and its marks are the means around their 10% and 90% points. Its count includes its share of the bonds, so a formally empty shell has one too.", "Energies are from the Fermi level, and states are counted down to −12 eV, or −17 for Zr 4d, In 5s and In 5p. A shell may have gaps between its marks, so its centre is a mean and needn't be a level. Weight in a distant band can pull a mark far out, and the centre too.", "Densities of states are of both spins, and are converged to about 5%, except beside narrow peaks and in dips. Those at the Fermi level are averaged over about 0.1 eV, so beside a steep edge they take in its tail.", "The rest of the states lies in shells that aren't named, such as most elements' outer s, or in no orbital, as between the atoms. Most metals' empty p shells aren't projected on, so their neighbours' counts and shares take in part of that weight.", "These states are calculated without spin–orbit coupling, which would split In 5p.", "The remaining notes are on the crystal's structure and ground state.", "r²SCAN can give a metal moments that are too large, or that the real one lacks, and can choose the wrong order.", "r²SCAN's large moments on Mn made several metals' volumes over 5% too large in our tests."], "caution": "The crystal's structure or ground state is in some doubt; see the notes after the results.", "structure": {"cell": {"a": 3.102, "c": 20.471}, "sites": [["Zr", "1a", 0, 0, 0], ["Zr", "2g", 0, 0, 0.1945], ["Zr", "2g", 0, 0, 0.3858], ["Mn", "2h", 0.5, 0.5, 0.0953], ["Mn", "2h", 0.5, 0.5, 0.291], ["In", "1d", 0.5, 0.5, 0.5]], "relaxed_in": "r²SCAN", "starting_structure": "a guess, made by putting other elements into a known structure and scaling its cell"}, "values": {"filled_shells": {"Zr 4d": {"electrons_per_atom": 3.3, "centre_eV": -1.68, "lower_mark_eV": -3.7, "upper_mark_eV": -0.3}, "Mn 3d": {"electrons_per_atom": 5.5, "centre_eV": -2.79, "lower_mark_eV": -3.7, "upper_mark_eV": -1.0}, "In 5s": {"electrons_per_atom": 1.1, "centre_eV": -6.06, "lower_mark_eV": -8.4, "upper_mark_eV": -2.7}, "In 5p": {"electrons_per_atom": 2.3, "centre_eV": -2.74, "lower_mark_eV": -6.5, "upper_mark_eV": -0.6}}, "states_at_the_fermi_level_per_eV_per_atom": 0.69, "mean_states_per_eV_per_atom_in_ranges_from_the_fermi_level": {"−1.5 to 0 eV": 0.96, "−0.3 to 0 eV": 0.83, "0 to 0.3 eV": 0.68, "0 to 1.5 eV": 0.98}, "shares_at_the_fermi_level_percent": {"Zr 4d": 57, "Mn 3d": 24, "In 5p": 5, "the rest": 14}, "states_at_the_fermi_level_per_eV_per_atom_of_its_element": {"Zr 4d": 0.78, "Mn 3d": 0.4, "In 5s": 0.033, "In 5p": 0.33}}, "ground_state": {"method": "r²SCAN", "program": "our DFT code", "energy_above_hull_meV_per_atom": 124, "magnetic_order": "antiferromagnetic"}, "notes_on_the_results": {"notes": ["Within 1.5 eV of the Fermi level the density of states, per eV and atom and averaged over about 0.1 eV, is highest (1.27) at +1.15 eV. Within 1.5 eV of the Fermi level it is lowest (0.66) at +0.20 eV.", "The remaining notes are on the crystal's structure and ground state.", "The crystal's relaxation moved far from the starting structure."]}, "run_times": {"this_property": ["Our DFT code, r²SCAN single point with density of states (10 atoms, 363 k-points, 1,764-point k-mesh for the density of states, spin-polarised): 99 s on 16 vCPUs (AMD EPYC)."]}}